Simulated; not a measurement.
{"formula": "Ac3PdO6", "space_group": "P-1", "property": "Bader charges", "method": {"name": "r²SCAN, with Bader's analysis of the density", "program": "our DFT code", "known_error": "In our tests on over 100 crystals, our DFT code's and VASP's mean charges of an element differed by 0.01 e in the median, and by about 0.3 e at most, in perchlorates, where our DFT code's match a calculation with all the electrons."}, "notes": ["Sites are numbered by element in the order of the structure's list, and are given only where an element's atoms differ by 0.05 e or more.", "A Bader charge is not an oxidation state: in a salt it's usually smaller, and in an alloy it also counts how the atoms share the space.", "Our own script averages the atoms' charges, and gives any maximum of the density on a bond between two like atoms of a non-metal or metalloid to those atoms.", "The values leave out spin–orbit coupling.", "The remaining notes are on the crystal's structure and ground state.", "r²SCAN can choose the wrong magnetic order, or give one to a crystal that really has none."], "caution": "The crystal's structure or ground state is in some doubt; see the notes after the results.", "values": {"mean_charges_e": {"Pd": 1.02, "Ac": 2.25, "O": -1.29}, "charges_of_unlike_sites_e": {"Ac1": 2.29, "Ac2": 2.23, "O1": -1.25, "O2": -1.18, "O3": -1.45}, "mean_basin_volumes_Å3": {"Pd": 17.9, "Ac": 21.3, "O": 14.4}}, "structure": {"cell": {"a": 4.166, "b": 5.843, "c": 7.124, "alpha": 89.68, "beta": 76.06, "gamma": 89.78}, "sites": [["Pd", "1a", 0, 0, 0], ["Ac", "1b", 0, 0, 0.5], ["Ac", "2i", 0.3838, 0.4914, 0.7797], ["O", "2i", 0.1328, 0.7538, 0.167], ["O", "2i", 0.1325, 0.2425, 0.1552], ["O", "2i", 0.5001, 0.2544, 0.4969]], "relaxed_in": "r²SCAN", "starting_structure": "a guess, made by putting other elements into another crystal's structure, and relaxing or resizing it with learned potentials"}, "ground_state": {"method": "r²SCAN", "program": "our DFT code", "energy_above_hull_meV_per_atom": 27, "magnetic_order": "antiferromagnetic", "kind_of_order_is_decided_in_this_method": false}, "notes_on_the_results": {"notes": ["The remaining notes are on the crystal's structure and ground state.", "The magnetic order is undecided, since the lowest states are too close to rank with confidence.", "Without a U, the gap in r²SCAN of a compound with moments on an open d shell can be several times too narrow."]}, "run_times": {"this_property": ["Our DFT code, r²SCAN single point with Bader charges (20 atoms, 288 k-points, spin-polarised): 2.3 min on 16 vCPUs (Intel Xeon)."]}}